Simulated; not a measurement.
{"formula": "TaNb5Ru6", "space_group": "Immm", "property": "plasma frequency and Fermi velocity", "method": {"name": "r²SCAN", "program": "The DFT code and BoltzTraP2 26.3.1", "known_error": "In our tests on 28 metals, its plasma frequencies missed the measured ones by 13% in the median and were mostly too high, most of all in the magnets Fe and FeSn, at 1.7 and 2.6 times the measured."}, "notes": ["BoltzTraP2 interpolated the bands from 3449 irreducible k-points. The sums over the Fermi surface are at 300 K, without spin–orbit coupling. The plasma frequency is Drude's, unscreened. All electrons are taken to have one mean free path λ, which isn't calculated. Correlations that make electrons heavier are left out."], "values": {"plasma_frequency_eV": 3.85, "rms_fermi_velocity_1e5_m_per_s": 3.8, "resistivity_times_mean_free_path_1e-16_ohm_m2": 14.0, "lowest_plasma_frequency_eV": 3.48, "highest_plasma_frequency_eV": 4.46, "resistivity_times_mean_free_path_along_best_axis_1e-16_ohm_m2": 11.0, "resistivity_times_mean_free_path_along_worst_axis_1e-16_ohm_m2": 19.4}, "structure": {"cell": {"a": 4.331, "b": 6.908, "c": 12.653}, "sites": [["Ta", "2a", 0, 0, 0], ["Nb", "2d", 0.5, 0, 0.5], ["Nb", "4i", 0, 0, 0.3585], ["Nb", "4j", 0.5, 0, 0.1835], ["Ru", "4h", 0, 0.2862, 0.5], ["Ru", "8l", 0, 0.2265, 0.1677]], "relaxed_in": "r²SCAN", "starting_structure": "a guess, made by putting other elements into another crystal's structure, and relaxing or resizing it with learned potentials"}, "ground_state": {"method": "r²SCAN", "program": "dft", "energy_above_hull_meV_per_atom": 0, "magnetic_order": "none"}, "notes_on_the_results": {"notes": ["The plasma frequency is 4.46 eV along a, 3.54 along c and 3.48 along b, with a root mean square of 3.85. On their own k-mesh, these sums have 0.62 states per eV and atom at the Fermi level.", "The resistivity times λ is 11.0 × 10⁻¹⁶ Ω m² along a, 14.1 along b and 19.4 along c, with a harmonic mean of 14.0."]}, "run_times": {"this_property": ["r²SCAN single point with band energies, 13 runs (12 atoms, 240 k-points): from 10 s (bands at 77 k-points) to 29 s (bands at 862 k-points) on 16 vCPUs (AMD EPYC), summing to 4.8 min.", "BoltzTraP2, band interpolation and Boltzmann transport, 4 runs (12 atoms, 7 bands): from 5 s (77 irreducible k-points) to 16 s (1,272 irreducible k-points) on 4 vCPUs (AMD EPYC), summing to 34 s.", "BoltzTraP2, band interpolation and Boltzmann transport (12 atoms, 7 bands, 3,449 irreducible k-points): 46 s on 32 vCPUs (AMD EPYC).", "Together these used 1.7 vCPU-hours."]}}